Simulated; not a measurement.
{"formula": "FrK(ClO4)2", "space_group": "R-3m", "property": "Bader charges", "method": {"name": "r²SCAN, with Bader's analysis of the density", "program": "our DFT code", "known_error": "In our tests on over 100 crystals, our DFT code's and VASP's mean charges of an element differed by 0.01 e in the median, and by about 0.3 e at most, in perchlorates, where our DFT code's match a calculation with all the electrons."}, "notes": ["A Bader charge is not an oxidation state: in a salt it's usually smaller, and in an alloy it also counts how the atoms share the space.", "Our own script averages the atoms' charges, and gives any maximum of the density on a bond between two like atoms of a non-metal or metalloid to those atoms.", "The values leave out spin–orbit coupling.", "The remaining notes are on the crystal's structure and ground state.", "Nearly all the compounds of Fr from which the hull is built are copies of like elements' compounds, so a missing competing phase is likelier than usual.", "The gap in r²SCAN is typically 20 to 30% too narrow, by our tests."], "structure": {"cell": {"a": 5.797, "c": 21.931}, "sites": [["Fr", "3a", 0, 0, 0], ["K", "3b", 0, 0, 0.5], ["Cl", "6c", 0, 0, 0.2322], ["O", "6c", 0, 0, 0.1662], ["O", "18h", 0.136, 0.864, 0.2547]], "relaxed_in": "r²SCAN", "starting_structure": "a guess, made by putting other elements into another crystal's structure, with its cell estimated from like compounds, by learned potentials and a fit to DFT's volumes"}, "values": {"mean_charges_e": {"Fr": 0.96, "K": 0.91, "Cl": 3.32, "O": -1.06}, "mean_basin_volumes_Å3": {"Fr": 40.3, "K": 19.6, "Cl": 5.4, "O": 17.2}}, "ground_state": {"method": "r²SCAN", "program": "our DFT code", "energy_above_hull_meV_per_atom": 22, "magnetic_order": "none"}, "run_times": {"this_property": ["Our DFT code, r²SCAN single point with Bader charges (12 atoms, 196 k-points): 17 s on 4 vCPUs (Intel Xeon)."]}}